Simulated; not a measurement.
{"subject": "A substitution in water: the Si–O bond of Si(OH)₃–OH, attacked in water by H₃O⁺ (hydrolysis), with 2 further water molecules", "context": "The molecule can be a dissolved product of etching. The etchant is met in acid baths. Clusters and etchants are crossed systematically, so this needn't be a workable etch, and one step's rate isn't a film's etch rate.", "cluster_smiles": "O[Si:1](O)(O)[OH:2]", "etchant_smiles": "[OH3+:3]", "numbered_atoms": "1 is the centre, 2 leaves it, and 3 or an atom like it attacks. Protons on N, O, S and halogens are free to move, so the names are of the starting forms.", "total_charge": 1, "method": {"search": "A learned potential (OrbMol-v2), with a correction for the solvent that we fitted to DFT, searched at random for the complexes, intermediates and saddles, with protons passing directly or by way of the other molecules. It kept only paths on which the named etchant breaks the named bond, though a water may bind the centre too, and which leave the cluster's other bonds whole. So an attack by another of the molecules, on another bond or on a capping group may be faster. Most of that search ran on a quicker network that we taught to copy the potential, which then refined the lowest. All structures are closed shells, so no path by way of radicals, or of the solid's own electrons and holes, was searched.", "structures_and_vibrations": "B3LYP-D4 in PySCF, in a C-PCM continuum of water with SMD's radii (but at least 2 Å for metals), then converged the lowest candidates, followed each saddle downhill to both its ends by relaxations in short steps, and gave the vibrations, by differences of its forces. Its basis is def2-SVP on H to F, and def2-TZVP on heavier atoms without the main groups' f functions, with diffuse functions on N, chalcogens and halogens. Every structure, vibration and energy here is from DFT or beyond. ", "energies": "Final energies are single points by PySCF, in the def2-TZVPD basis with density fitting, in SMD's continuum of water at 25 °C, with SMD18's radii for Br and I and at least 2 Å for each metal. Elements past Kr have def2's scalar-relativistic core potentials, and there is no other relativity, no spin–orbit coupling and no counterpoise correction. The second continuum is C-PCM, with 1.2 times the van der Waals radii (1.32 Å for H, and at least 2.4 Å for metals) and no surface tensions. The values in a vacuum are on the same structures. There most ions with two or more negative charges don't bind their last electrons, which only the basis holds in. CCSD(T) is a composite estimate of its basis limit in a vacuum, with ωB97M-V's solvation energy added: Hartree–Fock in quadruple zeta, MP2's correlation extrapolated from triple and quadruple zeta (both by PySCF), and Psi4's DLPNO-CCSD(T) less its local MP2 in triple zeta, with its normal cut-offs, but for a tight one on pairs and looser ones on triples. The bases are jun-cc-pV(n+d)Z for H, B to F and Al to Cl, cc-pwCVnZ for the d block, and aug-cc-pwCVnZ less its highest diffuse shell for the heavier p block, with core potentials from Cu on. The d block's outer cores and the heavier p block's d shells are correlated, and other cores are frozen. On 14 small reactions of ours, the local approximation was 0.014 eV (0.6% of their mean size) from canonical CCSD(T) on average, and at most 0.04 eV (3%), and bound every complex a little too weakly.", "charges_and_bond_orders": "Charges, Wiberg's bond orders (both in intrinsic atomic orbitals) and frontier levels are ωB97M-V's in SMD. Atoms are numbered by their lines in that point's own structure, and angles are in degrees.", "free_energies": "A free energy adds to each method's energy the zero-point and thermal terms of a rigid rotor and harmonic oscillator, with Grimme's free-rotor entropy for soft modes, at 1 mol/L. Each state is the lowest arrangement that was found for it, with no symmetry number or entropy of conformers, so values are for one bond. Changes of conformer and of hydrogen bonds, the moves of protons away from an intermediate's centre or within the reactants' and products' complexes, and a metal's uptake of water are all taken to be fast.", "barriers_and_rates": "The barrier is the largest rise in free energy along the path, from the separate reactants, their complex, or any intermediate that is reached before that rise's top. B3LYP-D4, with estimated thermal terms, judges which minima off the path are so reached. But where such a minimum seemed deep enough to raise the barrier, and its way in lay within about 30 kJ/mol of that top, ωB97M-V at 25 °C settles it for all methods. Every method's barrier is along the path that is lowest by ωB97M-V, which needn't be its own lowest. Rates are Eyring's, with no tunnelling or recrossing. The continuum is that of pure water at 25 °C at every temperature, which is a rough stand-in for a hot or concentrated bath, and its own entropy is counted in the energy. Bringing molecules together costs a gas's entropy here, so a barrier from the separate reactants probably grows too fast with temperature, by roughly 15 kJ/mol in 100 K, and these rates give no reliable activation energy."}, "known_errors": "These calculations missed their check against measurements, in every method. On 31 measured rates of molecules in water, ωB97M-V's barriers are 13 kJ/mol (17%) off on average, which is over a hundredfold in rate. It orders 49 of 53 clearly different pairs of molecules' rates rightly, but its differences are about as far off as the measured ones are large. Against 19 etch rates of Si, Ge and their compounds, each taken as one site's barrier, it's 27 kJ/mol (30%) off, and orders only 16 of 21 clear pairs rightly, so it doesn't predict selectivities. Its 22 activation energies are 30 kJ/mol (51%) too low on average. No molecule tested an oxidation, fluoride's attack on Si, or any bond of Si or Ge but Si–O, and nothing tested HfO₂, ZrO₂, a low-k film or any III–V compound but AlN. For Si–O bonds, ωB97M-V's barriers are 13 kJ/mol (19%) too high on average for four methylsiloxanes with H₃O⁺ and OH⁻, but 30 (30%) too low against six etch rates of silica. H₃O⁺ has to stay beside the bond, and one of its own few waters attacks, so its barrier is probably higher than in a bath. Water's own path also runs in such a bath, so a barrier above water's doesn't mean that this etchant slows the step. In our own tests, three new searches in place of the one, with an earlier and less thorough way of following them up, moved 102 barriers by 4 kJ/mol (6%) on average, 13 of them by over 10, and by at most 26. Converging and vibrating the structures again in a triple-zeta basis on every atom moved 21 smaller cases' barriers by 1.2 kJ/mol (1.4%) on average, and by at most 4. The forces leave out the grid's response. Adding it, on a finer grid, moved 34 structures' free energies by 0.3 kJ/mol on average (0.4% of a typical barrier), and by at most 3.", "separate_reactants": {"about": "The zero of every level is the cluster alone at 1 mol/L, and the etchant together with its waters at 1 mol/L, each in the continuum.", "cluster": {"centre": "Si2", "centre's_charge": 1.97, "centre's_neighbours": [{"atoms": "Si2–O5", "group": "OH, which leaves", "length_ang": 1.635, "bond_order": 0.75, "charge": -0.92, "hydrogen_bonds_accepted": 0}, {"atoms": "Si2–O1", "group": "OH", "length_ang": 1.635, "bond_order": 0.75, "charge": -0.92, "hydrogen_bonds_accepted": 0, "angle_from_the_leaving_atom": 114}, {"atoms": "Si2–O3", "group": "OH", "length_ang": 1.635, "bond_order": 0.75, "charge": -0.92, "hydrogen_bonds_accepted": 0, "angle_from_the_leaving_atom": 101}, {"atoms": "Si2–O4", "group": "OH", "length_ang": 1.635, "bond_order": 0.75, "charge": -0.92, "hydrogen_bonds_accepted": 0, "angle_from_the_leaving_atom": 114}], "highest_filled_eV": -11.397, "lowest_empty_eV": 0.559}, "etchant_with_its_waters": {"molecules": "H₃O⁺ + 2 H₂O", "highest_filled_eV": -12.399}}, "mechanism": "associative: the centre takes a new group, and the bond breaks afterwards", "lowest_path_found": [{"point": "the reactants' complex", "molecules": "SiH₄O₄ + H₃O⁺ + 2 H₂O", "energy_without_thermal_terms_by_ωB97M-V_kJ_per_mol": -35.5, "centre": "Si2", "centre's_charge": 1.97, "centre's_neighbours": [{"atoms": "Si2–O5", "group": "OH, which leaves", "length_ang": 1.652, "bond_order": 0.7, "charge": -0.88, "hydrogen_bonds_accepted": 1}, {"atoms": "Si2–O1", "group": "OH", "length_ang": 1.643, "bond_order": 0.72, "charge": -0.89, "hydrogen_bonds_accepted": 1, "angle_from_the_leaving_atom": 105}, {"atoms": "Si2–O3", "group": "OH", "length_ang": 1.626, "bond_order": 0.78, "charge": -0.91, "hydrogen_bonds_accepted": 0, "angle_from_the_leaving_atom": 114}, {"atoms": "Si2–O4", "group": "OH", "length_ang": 1.621, "bond_order": 0.78, "charge": -0.93, "hydrogen_bonds_accepted": 0, "angle_from_the_leaving_atom": 107}]}, {"point": "saddle 1", "what": "Between the two ends of its descents, Si2–O6 forms.", "unstable_mode_per_cm": "122i", "that_mode_mostly_changes": ["Si2–O6"], "free_energy_at_25_C_kJ_per_mol": {"ωB97M-V": 53.9, "PBE0-D3(BJ)": 57.7, "r²SCAN-D4": 55.5, "LC-ωPBE-D3(BJ)": 56.9, "CCSD(T)": 56.4, "ωB97M-V in C-PCM": 47.4}, "energy_without_thermal_terms_by_ωB97M-V_kJ_per_mol": 2.1, "centre": "Si2", "centre's_charge": 1.93, "centre's_neighbours": [{"atoms": "Si2–O5", "group": "OH₂, which leaves", "length_ang": 1.741, "bond_order": 0.53, "charge": -0.73, "hydrogen_bonds_accepted": 0}, {"atoms": "Si2–O1", "group": "OH", "length_ang": 1.641, "bond_order": 0.74, "charge": -0.91, "hydrogen_bonds_accepted": 0, "angle_from_the_leaving_atom": 101}, {"atoms": "Si2–O3", "group": "OH", "length_ang": 1.635, "bond_order": 0.76, "charge": -0.91, "hydrogen_bonds_accepted": 0, "angle_from_the_leaving_atom": 94}, {"atoms": "Si2–O4", "group": "OH", "length_ang": 1.634, "bond_order": 0.76, "charge": -0.91, "hydrogen_bonds_accepted": 0, "angle_from_the_leaving_atom": 94}, {"atoms": "Si2–O6", "group": "OH₂", "length_ang": 2.237, "bond_order": 0.23, "charge": -0.71, "hydrogen_bonds_accepted": 0, "angle_from_the_leaving_atom": 178}]}, {"point": "intermediate 1", "what": "an adduct", "molecules": "SiH₇O₅⁺ + 2 H₂O", "free_energy_at_25_C_kJ_per_mol": {"ωB97M-V": 51.2, "PBE0-D3(BJ)": 54.7, "r²SCAN-D4": 52.5, "LC-ωPBE-D3(BJ)": 52.7, "CCSD(T)": 52.2, "ωB97M-V in C-PCM": 46.8}, "energy_without_thermal_terms_by_ωB97M-V_kJ_per_mol": -3.9, "centre": "Si2", "centre's_charge": 1.91, "centre's_neighbours": [{"atoms": "Si2–O5", "group": "OH₂, which leaves", "length_ang": 1.882, "bond_order": 0.41, "charge": -0.7, "hydrogen_bonds_accepted": 0}, {"atoms": "Si2–O1", "group": "OH", "length_ang": 1.647, "bond_order": 0.73, "charge": -0.92, "hydrogen_bonds_accepted": 0, "angle_from_the_leaving_atom": 87}, {"atoms": "Si2–O3", "group": "OH", "length_ang": 1.649, "bond_order": 0.73, "charge": -0.92, "hydrogen_bonds_accepted": 0, "angle_from_the_leaving_atom": 91}, {"atoms": "Si2–O4", "group": "OH", "length_ang": 1.65, "bond_order": 0.74, "charge": -0.91, "hydrogen_bonds_accepted": 0, "angle_from_the_leaving_atom": 94}, {"atoms": "Si2–O7", "group": "OH₂", "length_ang": 1.859, "bond_order": 0.42, "charge": -0.7, "hydrogen_bonds_accepted": 0, "angle_from_the_leaving_atom": 179}]}, {"point": "saddle 2", "what": "Between the two ends of its descents, Si2–O5 breaks and H14 moves from O6 to O7.", "unstable_mode_per_cm": "444i", "that_mode_mostly_changes": ["O6–H14", "O7–H14"], "free_energy_at_25_C_kJ_per_mol": {"ωB97M-V": 56.6, "PBE0-D3(BJ)": 57.8, "r²SCAN-D4": 54.1, "LC-ωPBE-D3(BJ)": 59.3, "CCSD(T)": 60.8, "ωB97M-V in C-PCM": 53.8}, "energy_without_thermal_terms_by_ωB97M-V_kJ_per_mol": 4.8, "centre": "Si2", "centre's_charge": 1.91, "centre's_neighbours": [{"atoms": "Si2–O5", "group": "OH₂, which leaves", "length_ang": 2.089, "bond_order": 0.28, "charge": -0.69, "hydrogen_bonds_accepted": 0}, {"atoms": "Si2–O1", "group": "OH", "length_ang": 1.652, "bond_order": 0.73, "charge": -0.92, "hydrogen_bonds_accepted": 0, "angle_from_the_leaving_atom": 84}, {"atoms": "Si2–O3", "group": "OH", "length_ang": 1.637, "bond_order": 0.76, "charge": -0.93, "hydrogen_bonds_accepted": 0, "angle_from_the_leaving_atom": 82}, {"atoms": "Si2–O4", "group": "OH", "length_ang": 1.647, "bond_order": 0.74, "charge": -0.92, "hydrogen_bonds_accepted": 0, "angle_from_the_leaving_atom": 86}, {"atoms": "Si2–O6", "group": "OH", "length_ang": 1.764, "bond_order": 0.53, "charge": -0.78, "hydrogen_bonds_accepted": 1, "angle_from_the_leaving_atom": 178}], "other_changing_bonds": [{"atoms": "O6–H14", "length_ang": 1.217, "bond_order": 0.4}, {"atoms": "O7–H14", "length_ang": 1.193, "bond_order": 0.43}]}, {"point": "the products' complex", "molecules": "SiH₄O₄ + H₃O⁺ + 2 H₂O", "energy_without_thermal_terms_by_ωB97M-V_kJ_per_mol": -34.9, "centre": "Si2", "centre's_charge": 1.97, "centre's_neighbours": [{"atoms": "Si2–O5", "group": "OH₂, which leaves", "length_ang": 3.815, "bond_order": 0, "charge": -0.72, "hydrogen_bonds_accepted": 1}, {"atoms": "Si2–O1", "group": "OH", "length_ang": 1.643, "bond_order": 0.72, "charge": -0.89, "hydrogen_bonds_accepted": 1}, {"atoms": "Si2–O3", "group": "OH", "length_ang": 1.626, "bond_order": 0.78, "charge": -0.91, "hydrogen_bonds_accepted": 0}, {"atoms": "Si2–O4", "group": "OH", "length_ang": 1.652, "bond_order": 0.7, "charge": -0.88, "hydrogen_bonds_accepted": 1}, {"atoms": "Si2–O7", "group": "OH", "length_ang": 1.621, "bond_order": 0.78, "charge": -0.93, "hydrogen_bonds_accepted": 0}]}], "barrier": {"range_over_the_methods_kJ_per_mol": 7.0, "that_range_as_percent_of_ωB97M-V's_barrier": 12, "by_ωB97M-V_it_runs": "from the separate reactants to saddle 2", "its_parts_by_ωB97M-V_kJ_per_mol": {"energy_in_a_vacuum": -57.5, "the_continuum": 62.4, "zero_point_energy": 4.3, "thermal_enthalpy": -1.3, "minus_T_times_entropy": 48.8}, "the_same_rise_by_the_structures'_B3LYP-D4_kJ_per_mol": 64.3}, "rates": [{"celsius": 25, "barrier_by_ωB97M-V_kJ_per_mol": 56.6, "log10_of_the_rate_per_second_with_1_mol_per_L_of_etchant": {"ωB97M-V": 2.9, "PBE0-D3(BJ)": 2.7, "r²SCAN-D4": 3.1, "LC-ωPBE-D3(BJ)": 2.4, "CCSD(T)": 2.1, "ωB97M-V in C-PCM": 3.4}, "log10_of_the_dilute_rate_constant_from_the_separate_reactants_by_ωB97M-V_L_per_mol_s": 2.9}, {"celsius": 80, "barrier_by_ωB97M-V_kJ_per_mol": 65.7, "log10_of_the_rate_per_second_with_1_mol_per_L_of_etchant": {"ωB97M-V": 3.2, "PBE0-D3(BJ)": 3.0, "r²SCAN-D4": 3.4, "LC-ωPBE-D3(BJ)": 2.8, "CCSD(T)": 2.5, "ωB97M-V in C-PCM": 3.6}}, {"celsius": 160, "barrier_by_ωB97M-V_kJ_per_mol": 78.7, "log10_of_the_rate_per_second_with_1_mol_per_L_of_etchant": {"ωB97M-V": 3.5, "PBE0-D3(BJ)": 3.3, "r²SCAN-D4": 3.7, "LC-ωPBE-D3(BJ)": 3.1, "CCSD(T)": 3.0, "ωB97M-V in C-PCM": 3.8}}], "other_saddles_or_held_points": {"about": "These are the structures' own B3LYP-D4 energies, with no thermal terms, above the reactants' complex. None is on the paths above.", "list": [{"between": ["the reactants' complex", "an adduct"], "is_a_saddle": true, "energy_kJ_per_mol": 52.5, "changing_bonds_ang": ["Si–O 2.22"]}, {"between": ["intermediate 1", "an adduct"], "is_a_saddle": true, "energy_kJ_per_mol": 60.9, "changing_bonds_ang": ["O–H 1.24", "O–H 1.17"]}, {"between": ["intermediate 1", "an adduct"], "is_a_saddle": true, "energy_kJ_per_mol": 79.6, "changing_bonds_ang": ["O–H 2.29", "O–H 1.29", "O–H 1.14"]}]}, "starts_in_the_search": 9882, "series": ["Si–OH, with OH or OSiH₃ on the centre, in which what changes is the number of OSiH₃ groups on the centre", "Si–OH, with OH or F on the centre, in which what changes is the number of F groups on the centre", "Si(OH)₃ bound to a precursor's leftover group, in which what changes is the group that leaves", "Si–OH, with OH or CH₃ on the centre, in which what changes is the number of CH₃ groups on the centre", "Si(OH)₃–OH with each etchant"], "structures_ang": {"the separate cluster": ["O -0.570 -1.533 0.011", "Si 0.000 -0.001 0.001", "O -1.111 1.107 -0.460", "O 1.263 -0.134 -1.029", "O 0.416 0.558 1.480", "H -1.345 -1.737 0.555", "H -1.536 1.007 -1.324", "H 1.793 0.654 -1.218", "H 1.091 0.079 1.984"], "the reactants' complex": ["O -1.830 0.397 -0.668", "Si -1.149 -1.094 -0.554", "O -2.281 -2.174 -0.999", "O 0.182 -1.289 -1.457", "O -0.674 -1.221 1.023", "O -0.388 2.448 0.617", "O 1.171 0.682 1.520", "O 2.504 -0.004 -0.609", "H -2.256 0.667 -1.496", "H -2.032 -3.099 -1.153", "H 1.026 -0.842 -1.209", "H 2.810 0.723 -1.178", "H -1.350 -1.257 1.719", "H -0.914 2.911 1.289", "H -1.019 1.857 0.145", "H 1.807 0.482 0.753", "H 0.575 1.488 1.210", "H 0.541 -0.095 1.531", "H 3.277 -0.579 -0.483"], "saddle 1": ["O 1.322 -1.189 -0.430", "Si 0.593 -0.082 0.538", "O -0.325 -0.638 1.772", "O 1.218 1.427 0.580", "O -0.778 0.374 -0.433", "O 2.373 -0.590 1.794", "O -2.909 -0.996 -0.619", "O -0.672 1.971 -2.402", "H 0.877 -1.389 -1.267", "H 0.106 -1.123 2.490", "H 2.116 1.532 0.926", "H -0.607 2.898 -2.120", "H -0.710 1.031 -1.226", "H 2.370 -0.354 2.737", "H 2.652 -1.520 1.754", "H -1.634 -0.197 -0.492", "H -2.730 -1.915 -0.878", "H -3.376 -1.061 0.231", "H 0.113 1.821 -2.955"], "intermediate 1": ["O 1.708 0.892 0.570", "Si 0.407 -0.072 0.270", "O -0.778 0.433 -0.760", "O 0.279 -1.563 0.963", "O -0.441 0.801 1.705", "O 1.619 0.455 -3.280", "O 1.281 -0.905 -1.144", "O -2.757 0.025 2.466", "H 2.528 0.690 0.096", "H -1.426 1.066 -0.417", "H -0.155 -1.621 1.826", "H 0.098 1.001 2.490", "H -1.372 0.497 2.015", "H 2.279 0.071 -3.879", "H 0.809 0.533 -3.812", "H 1.403 -0.389 -2.025", "H 1.001 -1.812 -1.357", "H -3.450 0.679 2.276", "H -3.034 -0.779 1.996"], "saddle 2": ["O -2.197 0.234 -0.340", "Si -0.726 -0.239 -0.923", "O 0.180 -1.202 0.042", "O -0.436 -0.187 -2.543", "O -1.706 -2.040 -1.319", "O 0.081 1.307 -0.657", "O 1.008 2.035 1.444", "O 2.125 -0.310 1.849", "H -2.277 1.180 -0.145", "H 0.891 -0.821 0.602", "H -0.698 -0.957 -3.068", "H -2.647 -1.961 -1.552", "H -1.665 -2.675 -0.583", "H 0.515 1.703 0.410", "H 0.649 1.628 -1.376", "H 0.313 2.242 2.093", "H 1.476 1.206 1.762", "H 3.062 -0.373 1.602", "H 2.050 -0.770 2.701"], "the products' complex": ["O 0.337 0.249 -1.944", "Si 0.070 -1.194 -1.205", "O 0.093 -2.335 -2.363", "O -1.390 -1.020 -0.453", "O -0.431 2.514 -0.462", "O -1.194 0.962 1.373", "O 1.147 -1.556 -0.048", "O 1.000 -0.081 2.313", "H 1.113 0.357 -2.516", "H 0.095 -3.274 -2.123", "H -2.190 -0.918 -0.994", "H -0.081 1.837 -1.086", "H -0.362 0.639 1.858", "H -1.459 0.190 0.795", "H 1.737 0.529 2.481", "H 1.153 -1.053 0.800", "H 0.326 3.078 -0.234", "H 0.915 -0.614 3.121", "H -0.879 1.691 0.686"]}, "run_times": ["search by a learned potential (OrbMol-v2) plus a model of solvation, 2 runs (10 to 19 atoms): 163 to 1,183 s each on 16 vCPUs (AMD EPYC).", "convergence of saddles, with the descents to their ends, by B3LYP-D4 in C-PCM water, in PySCF, 8 runs (19 atoms): 133 to 1,480 s each on 8 vCPUs (AMD EPYC, Intel Xeon).", "relaxation of the lowest candidates by B3LYP-D4 in C-PCM water, in PySCF, 5 runs (19 atoms): 106 to 254 s each on 8 vCPUs (AMD EPYC, Intel Xeon).", "vibrations by B3LYP-D4 in C-PCM water, in PySCF, 5 runs (19 atoms): 234 to 321 s each on 16 vCPUs (AMD EPYC, Intel Xeon).", "def2-TZVPD single points in PySCF, in four functionals in SMD water, and in ωB97M-V also in C-PCM and a vacuum, 13 runs (3 to 19 atoms): 18 to 389 s each on 4 vCPUs (AMD EPYC, Intel Xeon).", "search by a learned potential (OrbMol-v2) plus a model of solvation, 2 runs (3 to 9 atoms): 10 to 208 s each on 4 vCPUs (AMD EPYC).", "relaxation of the lowest candidates by B3LYP-D4 in C-PCM water, in PySCF, 3 runs (3 to 10 atoms): 17 to 128 s each on 4 vCPUs (AMD EPYC, Intel Xeon).", "vibrations by B3LYP-D4 in C-PCM water, in PySCF, 3 runs (3 to 10 atoms): 7 to 80 s each on 4 vCPUs (AMD EPYC)."]}